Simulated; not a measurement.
{"material": "Fm-3m CsH(110) on P4₂/nmc ZrO₂(100)", "family": "junctions of semiconductors and insulators", "design": {"substrate": "ZrO2 P4_2/nmc", "film": "CsH", "fit": 1}, "method": "One abrupt interface between two stoichiometric slabs in vacuum, at 0 K, with the film strained to the substrate. Indices are on the axes of each space group's standard setting. Each crystal was relaxed beforehand in r²SCAN+rVV10 in VASP. The learned potential PET-MAD ranked its faces and endings, and with D3 chose the arrangement, and but for magnetic metals and some other magnets set the film's thinning and inner displacements and each slab's far face, which DFT holds as they are. r²SCAN+rVV10 in our DFT code (PAW, 480 eV, dipole correction) relaxed up to 6 Å on each side of the interface, and the same atoms of each slab alone, for up to three pairs of endings. The values are those of the pair with the highest work of separation less the cost of its two cuts, which is the potential's less what the bare slabs gain in DFT. Band edges are those of the unstrained bulk crystals in HSE06, plus any spin–orbit shift from r²SCAN in VASP, lined up by the atoms' potentials in each slab's middle, and followed to the interface along any field there.", "check_against_measurements": {"summary": "The valence offsets were compared with published measurements on 103 pairs, whatever face was measured, and the conduction offsets on 40, many of them derived from measured gaps. They were 0.91 and 0.93 eV off (root mean square). Half of the valence offsets were within 0.38 eV, but 19 missed by over 1 eV, and the worst by 3.9 eV. Sorted afterwards, those with a face that is said to be made neutral by a partly filled plane, or with a warning of a field, did no better than predicting no change, and those with a gap of over 6 eV were about 1.2 eV off. The work and the dipole are unchecked. About a fifth of the library was added after this comparison: most of its magnets, ordered alloys and semimetals, every crystal of over 24 atoms, and those with Pr, Nd or a noble gas.", "properties": {"valence offset": {"bar": "missed, with a mean error in a change of 0.92 eV, against a bar of 0.35 and 1.76 for predicting no change", "least_change_taken_as_resolved": "0.95 eV"}, "conduction offset": {"bar": "missed, with a mean error in a change of 0.70 eV, against a bar of 0.35 and 1.42 for predicting no change", "least_change_taken_as_resolved": "0.95 eV"}}}, "known_limit": "Our DFT code often warns that a k-mesh, which is shifted off Γ, lacks the crystal's symmetry. For 107 bulk crystals with that warning, the HSE06 gaps were within 0.1 eV of VASP's. Its effect on the slabs is untested.", "warnings": ["Nothing tests how far the two crystals would react in time, or whether this interface could be grown. Other faces, endings or oxygen contents can give very different values."], "caution": "Some of these results are doubtful; see the notes after them.", "substrate": {"formula": "ZrO2", "space_group": "P4_2/nmc", "lattice_lengths_A": [3.596, 3.596, 5.201], "face": "(100)", "cells_in_the_ending": 1, "outer_planes_before_relaxing": "ZrO₂, ZrO₂ at 1.8 Å", "on_the_relaxed_bare_face": "each element's outermost atom lies at a depth of 0.0 Å for O and 0.3 Å for Zr", "hse06_gap_eV": 5.69, "r2scan_rvv10_gap_without_spin_orbit_coupling_eV": 4.58, "spin_orbit_coupling_included": true, "bare_ionisation_energy_eV": 7.11, "bare_electron_affinity_eV": 1.41}, "film": {"formula": "CsH", "space_group": "Fm-3m", "lattice_lengths_A": [6.315, 6.315, 6.315], "face": "(110)", "cells_in_the_ending": 1, "outer_planes_before_relaxing": "CsH, CsH at 2.2 Å", "on_the_relaxed_bare_face": "each element's outermost atom lies at a depth of 0.0 Å for Cs and 0.1 Å for H", "note": "The lattice lengths are the unstrained crystal's, and the bare levels the strained film's.", "hse06_gap_eV": 3.22, "r2scan_rvv10_gap_without_spin_orbit_coupling_eV": 2.56, "spin_orbit_coupling_included": true, "bare_ionisation_energy_eV": 3.76, "bare_electron_affinity_eV": 0.54}, "fit": "2 cells of CsH(110) on 3 of ZrO₂(100), with [001] along [011], in 56.1 Å² and 135 atoms; the film is strained by +0.9% and −1.4% in the plane and +0.4% along its normal", "values": {"valence_offset_eV": 0.68, "conduction_offset_eV": -1.79, "work_of_separation_J_per_m2": 1.26, "shortest_distance_across_A": 2.14, "interface_dipole_eV": -2.66, "alignment": "straddling (type I), with the lower conduction edge in CsH and the higher valence edge in CsH"}, "standard_errors": {}, "definitions": {"valence_offset_eV": "The film's valence edge less the substrate's.", "conduction_offset_eV": "The film's conduction edge less the substrate's.", "work_of_separation_J_per_m2": "The energy to part the interface into two relaxed slabs, with the film still strained.", "shortest_distance_across_A": "The shortest distance between an atom of the substrate and one of the film.", "interface_dipole_eV": "How far joining raises the film's levels against the substrate's, from where a common vacuum level puts them."}, "search": ["the learned potential PET-MAD, with D3's dispersion, relaxed 32 placings, and has a work of separation of 1.15 J/m² for this one", "ZrO₂ ends, before relaxing and in one cell of its face, in ZrO₂, ZrO₂ at 1.8 Å", "CsH ends, before relaxing and in one cell of its face, in CsH, CsH at 2.2 Å"], "other_endings": [], "bonding": "shortest distance across 2.14 Å (H–Zr, the film's atom first); contacts within 1.17 times their covalent radii and 0.7 Å of both atoms' shortest: H–Zr 5.3 per nm² at 2.14–2.16 Å, Cs–O 10.7 per nm² at 2.67–2.86 Å", "structure": {"cell_A": [[3.596, 5.201, 0.0], [-7.192, 5.201, 0.0], [0.0, 0.0, 51.2]], "symbols": "Zr O O Zr O O Zr O O Zr O O Zr O O Zr O O Zr O O Zr O O Zr O O Zr O O Zr O O Zr O O Zr O O Zr O O Zr O O Zr O O Zr O O Zr O O Zr O O Zr O O Zr O O Zr O O Zr O O Zr O O Zr O O Zr O O Zr O O Zr O O Zr O O Zr O O Zr O O Zr O O Zr O O Cs H Cs H Cs H Cs H Cs H Cs H Cs H Cs H Cs H Cs H Cs H Cs H Cs H Cs H Cs H Cs H Cs H Cs H", "substrate_atoms": 99, "positions_from_the_learned_potential_A": [[-3.6, 7.31, 6.94], [-1.8, 6.18, 6.6], [-1.8, 8.63, 6.65], [-1.8, 4.76, 8.2], [-3.59, 5.95, 8.46], [-3.6, 8.59, 8.49], [-3.59, 7.75, 10.42], [-1.8, 6.8, 10.42], [-5.4, 4.19, 10.27], [-1.8, 5.2, 12.11], [-3.6, 6.24, 12.11], [-3.6, 8.84, 12.11], [-3.6, 7.8, 13.91], [-1.8, 6.76, 13.91], [-5.39, 4.16, 13.91], [-1.8, 5.2, 15.7], [-3.6, 6.24, 15.7], [-3.6, 8.84, 15.7], [-3.6, 7.8, 17.5], [-1.8, 6.76, 17.5], [-5.39, 4.16, 17.5], [-1.8, 5.2, 19.3], [-3.6, 6.24, 19.3], [-3.6, 8.84, 19.3], [-3.59, 7.78, 21.02], [-1.79, 6.78, 21.1], [-5.42, 4.18, 21.12], [-1.81, 4.94, 23.06], [-3.6, 6.05, 22.97], [-3.62, 8.7, 22.94], [-3.55, 7.47, 24.57], [-1.8, 6.32, 24.78], [-1.79, 8.85, 24.74], [-0.0, 2.11, 6.94], [-5.39, 6.18, 6.6], [1.8, 3.43, 6.65], [-5.39, 4.76, 8.2], [0.0, 0.75, 8.46], [-0.0, 3.39, 8.49], [0.0, 2.55, 10.42], [-5.39, 6.8, 10.42], [1.8, 4.19, 10.27], [-5.39, 5.2, 12.11], [0.0, 1.04, 12.11], [0.0, 3.64, 12.11], [0.0, 2.6, 13.91], [-5.39, 6.76, 13.91], [1.8, 4.16, 13.91], [-5.39, 5.2, 15.7], [0.0, 1.04, 15.7], [0.0, 3.64, 15.7], [0.0, 2.6, 17.5], [-5.39, 6.76, 17.5], [1.8, 4.16, 17.5], [-5.39, 5.2, 19.3], [0.0, 1.04, 19.3], [0.0, 3.64, 19.3], [0.01, 2.53, 20.98], [-5.38, 6.78, 21.03], [1.84, 4.19, 21.12], [-5.38, 4.9, 23.11], [-0.0, 0.86, 22.88], [0.02, 3.5, 22.82], [0.0, 2.27, 24.39], [-5.42, 6.36, 24.74], [1.68, 3.65, 24.78], [-0.0, 7.31, 6.94], [1.8, 6.18, 6.6], [-1.8, 3.43, 6.65], [1.8, 4.76, 8.2], [0.0, 5.95, 8.46], [-3.6, 3.39, 8.49], [0.0, 7.75, 10.42], [-1.8, 1.6, 10.42], [-1.8, 4.19, 10.27], [1.8, 5.2, 12.11], [0.0, 6.24, 12.11], [-3.6, 3.64, 12.11], [-3.6, 2.6, 13.91], [-1.8, 1.56, 13.91], [-1.8, 4.16, 13.91], [1.8, 5.2, 15.7], [0.0, 6.24, 15.7], [-3.6, 3.64, 15.7], [-3.6, 2.6, 17.5], [-1.8, 1.56, 17.5], [-1.8, 4.16, 17.5], [1.8, 5.2, 19.3], [0.0, 6.24, 19.3], [-3.6, 3.64, 19.3], [0.0, 7.77, 21.01], [-1.81, 1.59, 21.02], [-1.83, 4.18, 21.11], [1.8, 4.89, 23.14], [0.03, 6.04, 23.0], [-3.62, 3.49, 22.9], [0.01, 7.46, 24.55], [1.87, 6.33, 24.82], [-1.76, 3.62, 24.65], [-5.3, 6.23, 44.6], [-3.5, 8.82, 44.42], [1.9, 4.94, 42.37], [0.09, 2.33, 42.49], [-5.3, 6.23, 40.12], [-3.5, 8.83, 40.12], [1.89, 4.93, 37.88], [0.1, 2.33, 37.88], [-5.3, 6.23, 35.64], [-3.5, 8.83, 35.64], [1.89, 4.93, 33.4], [0.1, 2.33, 33.4], [-5.4, 6.54, 31.04], [-3.45, 9.05, 31.19], [1.85, 4.92, 27.46], [0.06, 2.31, 28.31], [-5.37, 5.15, 27.19], [-3.58, 7.58, 26.65], [-1.71, 3.63, 44.6], [0.09, 6.22, 44.42], [-1.69, 7.54, 42.37], [-3.5, 4.93, 42.49], [-1.7, 3.63, 40.12], [0.1, 6.23, 40.12], [-1.7, 7.53, 37.88], [-3.5, 4.93, 37.88], [-1.7, 3.63, 35.64], [0.1, 6.23, 35.64], [-1.7, 7.53, 33.4], [-3.5, 4.93, 33.4], [-1.64, 3.3, 31.05], [0.02, 5.97, 31.18], [-1.74, 7.49, 29.42], [-3.54, 4.88, 29.51], [-1.72, 4.64, 27.17], [0.01, 7.53, 26.64]], "relaxed_positions_A": [[-3.6, 7.31, 6.94], [-1.8, 6.18, 6.6], [-1.8, 8.63, 6.65], [-1.8, 4.76, 8.2], [-3.59, 5.95, 8.46], [-3.6, 8.59, 8.49], [-3.59, 7.75, 10.42], [-1.8, 6.8, 10.42], [-5.4, 4.19, 10.27], [-1.8, 5.2, 12.11], [-3.6, 6.24, 12.11], [-3.6, 8.84, 12.11], [-3.6, 7.8, 13.91], [-1.8, 6.76, 13.91], [-5.39, 4.16, 13.91], [-1.8, 5.2, 15.7], [-3.6, 6.24, 15.7], [-3.6, 8.84, 15.7], [-3.6, 7.8, 17.5], [-1.8, 6.76, 17.5], [-5.39, 4.16, 17.5], [-1.8, 5.2, 19.3], [-3.6, 6.24, 19.3], [-3.6, 8.84, 19.3], [-3.6, 7.76, 21.03], [-1.8, 6.78, 21.04], [-5.4, 4.18, 21.11], [-1.8, 4.94, 23.07], [-3.59, 6.1, 22.92], [-3.59, 8.74, 22.9], [-3.57, 7.5, 24.52], [-1.8, 6.33, 24.76], [-1.79, 8.87, 24.73], [-0.0, 2.11, 6.94], [-5.39, 6.18, 6.6], [1.8, 3.43, 6.65], [-5.39, 4.76, 8.2], [0.0, 0.75, 8.46], [-0.0, 3.39, 8.49], [0.0, 2.55, 10.42], [-5.39, 6.8, 10.42], [1.8, 4.19, 10.27], [-5.39, 5.2, 12.11], [0.0, 1.04, 12.11], [0.0, 3.64, 12.11], [0.0, 2.6, 13.91], [-5.39, 6.76, 13.91], [1.8, 4.16, 13.91], [-5.39, 5.2, 15.7], [0.0, 1.04, 15.7], [0.0, 3.64, 15.7], [0.0, 2.6, 17.5], [-5.39, 6.76, 17.5], [1.8, 4.16, 17.5], [-5.39, 5.2, 19.3], [0.0, 1.04, 19.3], [0.0, 3.64, 19.3], [0.0, 2.55, 21.02], [-5.39, 6.78, 21.04], [1.81, 4.18, 21.11], [-5.39, 4.94, 23.08], [-0.0, 0.89, 22.91], [0.01, 3.54, 22.88], [-0.0, 2.29, 24.49], [-5.38, 6.36, 24.72], [1.79, 3.67, 24.73], [-0.0, 7.31, 6.94], [1.8, 6.18, 6.6], [-1.8, 3.43, 6.65], [1.8, 4.76, 8.2], [0.0, 5.95, 8.46], [-3.6, 3.39, 8.49], [0.0, 7.75, 10.42], [-1.8, 1.6, 10.42], [-1.8, 4.19, 10.27], [1.8, 5.2, 12.11], [0.0, 6.24, 12.11], [-3.6, 3.64, 12.11], [-3.6, 2.6, 13.91], [-1.8, 1.56, 13.91], [-1.8, 4.16, 13.91], [1.8, 5.2, 15.7], [0.0, 6.24, 15.7], [-3.6, 3.64, 15.7], [-3.6, 2.6, 17.5], [-1.8, 1.56, 17.5], [-1.8, 4.16, 17.5], [1.8, 5.2, 19.3], [0.0, 6.24, 19.3], [-3.6, 3.64, 19.3], [-0.0, 7.76, 21.02], [-1.8, 1.58, 21.03], [-1.8, 4.17, 21.11], [1.8, 4.93, 23.1], [-0.0, 6.1, 22.93], [-3.61, 3.53, 22.89], [-0.02, 7.48, 24.52], [1.8, 6.34, 24.76], [-1.8, 3.64, 24.68], [-5.34, 6.22, 44.81], [-3.54, 8.81, 44.63], [1.87, 4.93, 42.58], [0.06, 2.32, 42.7], [-5.33, 6.22, 40.33], [-3.54, 8.82, 40.33], [1.86, 4.92, 38.09], [0.06, 2.32, 38.09], [-5.33, 6.22, 35.85], [-3.54, 8.82, 35.85], [1.86, 4.92, 33.61], [0.06, 2.32, 33.61], [-5.34, 6.31, 31.46], [-3.51, 8.91, 31.42], [1.81, 4.93, 27.19], [0.0, 2.34, 26.66], [-5.39, 5.14, 27.13], [-3.57, 7.59, 26.67], [-1.74, 3.62, 44.81], [0.06, 6.21, 44.63], [-1.73, 7.53, 42.58], [-3.54, 4.92, 42.7], [-1.74, 3.62, 40.33], [0.06, 6.22, 40.33], [-1.74, 7.52, 38.09], [-3.54, 4.92, 38.09], [-1.74, 3.62, 35.85], [0.06, 6.22, 35.85], [-1.74, 7.52, 33.61], [-3.54, 4.92, 33.61], [-1.72, 3.52, 31.41], [0.03, 6.13, 31.4], [-1.76, 7.52, 29.43], [-3.56, 4.91, 29.62], [-1.78, 4.72, 27.12], [-0.02, 7.52, 26.66]], "largest_force_eV_per_A": 0.076}, "notes_on_the_results": {"warnings": ["The joined cell has rearranged, moving an atom of H in CsH by 2.5 Å, and another search could end elsewhere."]}, "run_times": ["structure search with the learned potential PET-MAD and D3 (135 atoms): 357 s on 16 vCPUs (AMD EPYC).", "r²SCAN+rVV10 potentials and edges of a bulk crystal in our DFT code, 2 runs (2 to 6 atoms): 3 to 4 s each on 16 vCPUs (AMD EPYC).", "HSE06 band edges of a bulk crystal in our DFT code, 2 runs (2 to 6 atoms): 4 to 6 s each on 16 vCPUs (AMD EPYC).", "r²SCAN+rVV10 relaxation of a slab in our DFT code, 3 runs (36 to 135 atoms): 41 to 468 s each on 16 vCPUs (AMD EPYC, Intel Xeon).", "r²SCAN+rVV10 single point of a slab in our DFT code, 3 runs (36 to 135 atoms): 32 to 139 s each on 16 vCPUs (AMD EPYC, Intel Xeon)."]}